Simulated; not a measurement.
{"material": "I4/mmm Ca₄Bi₂O(001) on Cmc2₁ K₂S₃(010)", "family": "junctions of semiconductors and insulators", "design": {"substrate": "K2S3", "film": "Ca4Bi2O", "fit": 1}, "method": "One abrupt interface between two stoichiometric slabs in vacuum, at 0 K, with the film strained to the substrate. Indices are on the axes of each space group's standard setting. Each crystal was relaxed beforehand in r²SCAN+rVV10 in VASP. The learned potential PET-MAD ranked its faces and endings, and with D3 chose the arrangement, and but for magnetic metals and some other magnets set the film's thinning and inner displacements and each slab's far face, which DFT holds as they are. r²SCAN+rVV10 in our DFT code (PAW, 480 eV, dipole correction) relaxed up to 6 Å on each side of the interface, and the same atoms of each slab alone, for up to three pairs of endings. The values are those of the pair with the highest work of separation less the cost of its two cuts, which is the potential's less what the bare slabs gain in DFT. Band edges are those of the unstrained bulk crystals in HSE06, plus any spin–orbit shift from r²SCAN in VASP, lined up by the atoms' potentials in each slab's middle, and followed to the interface along any field there.", "check_against_measurements": {"summary": "The valence offsets were compared with published measurements on 103 pairs, whatever face was measured, and the conduction offsets on 40, many of them derived from measured gaps. They were 0.91 and 0.93 eV off (root mean square). Half of the valence offsets were within 0.38 eV, but 19 missed by over 1 eV, and the worst by 3.9 eV. Sorted afterwards, those with a face that is said to be made neutral by a partly filled plane, or with a warning of a field, did no better than predicting no change, and those with a gap of over 6 eV were about 1.2 eV off. The work and the dipole are unchecked. About a fifth of the library was added after this comparison: most of its magnets, ordered alloys and semimetals, every crystal of over 24 atoms, and those with Pr, Nd or a noble gas.", "properties": {"valence offset": {"bar": "missed, with a mean error in a change of 0.92 eV, against a bar of 0.35 and 1.76 for predicting no change", "least_change_taken_as_resolved": "0.95 eV"}, "conduction offset": {"bar": "missed, with a mean error in a change of 0.70 eV, against a bar of 0.35 and 1.42 for predicting no change", "least_change_taken_as_resolved": "0.95 eV"}}}, "known_limit": "Our DFT code often warns that a k-mesh, which is shifted off Γ, lacks the crystal's symmetry. For 107 bulk crystals with that warning, the HSE06 gaps were within 0.1 eV of VASP's. Its effect on the slabs is untested.", "warnings": ["Nothing tests how far the two crystals would react in time, or whether this interface could be grown. Other faces, endings or oxygen contents can give very different values."], "caution": "Some of these results are doubtful; see the notes after them.", "substrate": {"formula": "K2S3", "space_group": "Cmc2_1", "lattice_lengths_A": [7.272, 9.871, 7.346], "face": "(010)", "cells_in_the_ending": 1, "outer_planes_before_relaxing": "S, S₂ at 0.5 Å, K₂ at 1.1 Å, K₂ at 2.9 Å", "on_the_relaxed_bare_face": "each element's outermost atom lies at a depth of 0.0 Å for S and 0.8 Å for K", "hse06_gap_eV": 2.37, "r2scan_rvv10_gap_without_spin_orbit_coupling_eV": 1.57, "spin_orbit_coupling_included": false, "bare_ionisation_energy_eV": 5.44, "bare_electron_affinity_eV": 3.07}, "film": {"formula": "Ca4Bi2O", "space_group": "I4/mmm", "lattice_lengths_A": [4.722, 4.722, 16.466], "face": "(001)", "cells_in_the_ending": 1, "outer_planes_before_relaxing": "Ca, Bi at 0.4 Å, Ca₂O at 2.7 Å", "on_the_relaxed_bare_face": "each element's outermost atom lies at a depth of 0.0 Å for Ca, 0.2 Å for Bi and 2.5 Å for O", "note": "The lattice lengths are the unstrained crystal's, and the bare levels the strained film's.", "hse06_gap_eV": 0.92, "r2scan_rvv10_gap_without_spin_orbit_coupling_eV": 1.15, "spin_orbit_coupling_included": true, "bare_ionisation_energy_eV": 3.4, "bare_electron_affinity_eV": 2.48}, "fit": "5 cells of Ca₄Bi₂O(001) on 2 of K₂S₃(010), with [120] along [10-1], in 106.8 Å² and 185 atoms; the film is strained by −1.6% and −2.6% in the plane and +1.3% along its normal", "values": {"valence_offset_eV": 2.01, "conduction_offset_eV": 0.56, "work_of_separation_J_per_m2": 0.63, "shortest_distance_across_A": 2.69, "interface_dipole_eV": -0.03, "alignment": "staggered (type II), with the lower conduction edge in K₂S₃ and the higher valence edge in Ca₄Bi₂O"}, "standard_errors": {}, "definitions": {"valence_offset_eV": "The film's valence edge less the substrate's.", "conduction_offset_eV": "The film's conduction edge less the substrate's.", "work_of_separation_J_per_m2": "The energy to part the interface into two relaxed slabs, with the film still strained.", "shortest_distance_across_A": "The shortest distance between an atom of the substrate and one of the film.", "interface_dipole_eV": "How far joining raises the film's levels against the substrate's, from where a common vacuum level puts them."}, "search": ["the learned potential PET-MAD, with D3's dispersion, relaxed 32 placings of 2 pairs of endings, and has a work of separation of 0.61 J/m² for this one", "K₂S₃ ends, before relaxing and in one cell of its face, in S, S₂ at 0.5 Å, K₂ at 1.1 Å, K₂ at 2.9 Å", "Ca₄Bi₂O ends, before relaxing and in one cell of its face, in Ca, Bi at 0.4 Å, Ca₂O at 2.7 Å"], "other_endings": ["in the same DFT with K₂S₃ ending in K, K at 0.3 Å, S₂ at 0.8 Å, S at 1.3 Å, which ranks 0.18 J/m² behind: valence offset +2.38 eV, conduction offset +0.93 eV, dipole +2.14 eV and work of separation 0.44 J/m², with a bare ionisation energy of 3.64 eV for K₂S₃ and Ca–S nearest across (its joined cell's furthest atom, of Ca, moved 1.01 Å; less sure, for charge in r²SCAN's own bands and the start of a reaction or of mixing)"], "bonding": "shortest distance across 2.69 Å (Ca–S, the film's atom first); contacts within 1.17 times their covalent radii and 0.7 Å of both atoms' shortest: Ca–S 7.5 per nm² at 2.69–3.04 Å, Bi–K 1.9 per nm² at 3.57–3.89 Å, Ca–K 0.9 per nm² at 4.28 Å", "structure": {"cell_A": [[7.272, 7.346, 0.0], [-7.272, 7.346, 0.0], [0.0, 0.0, 57.6]], "symbols": "S S S K K K K S S S S S S K K K K S S S S S S K K K K S S S S S S K K K K S S S S S S K K K K S S S S S S K K K K S S S S S S K K K K S S S S S S K K K K S S S Ca Bi Ca Ca O Bi Ca Ca Bi Ca Ca O Bi Ca Ca Bi Ca Ca O Bi Ca Ca Bi Ca Ca O Bi Ca Ca Bi Ca Ca O Bi Ca Ca Bi Ca Ca O Bi Ca Ca Bi Ca Ca O Bi Ca Ca Bi Ca Ca O Bi Ca Ca Bi Ca Ca O Bi Ca Ca Bi Ca Ca O Bi Ca Ca Bi Ca Ca O Bi Ca Ca Bi Ca Ca O Bi Ca Ca Bi Ca Ca O Bi Ca Ca Bi Ca Ca O Bi Ca Ca Bi Ca Ca O Bi Ca", "substrate_atoms": 80, "positions_from_the_learned_potential_A": [[0.01, 2.17, 7.15], [-5.56, 8.44, 7.68], [-1.71, 8.47, 7.66], [-0.01, 5.8, 7.96], [-3.65, 10.74, 8.57], [-3.63, 7.34, 10.0], [0.0, 2.01, 10.2], [-1.68, 12.19, 10.64], [1.67, 4.85, 10.64], [-0.01, 6.01, 11.1], [-3.64, 9.71, 12.05], [-1.97, 8.53, 12.5], [-5.3, 8.53, 12.5], [3.64, 5.72, 13.05], [-0.0, 3.68, 13.35], [0.0, 0.01, 14.82], [-3.64, 9.39, 15.12], [1.97, 4.86, 15.67], [-1.97, 12.21, 15.67], [3.64, 6.04, 16.12], [0.0, 2.36, 16.99], [-5.61, 8.53, 17.44], [-1.66, 8.53, 17.44], [-0.0, 5.72, 17.99], [3.64, 3.68, 18.29], [-3.64, 7.36, 19.75], [-0.0, 2.04, 20.05], [-1.66, 12.21, 20.6], [1.66, 4.86, 20.6], [-0.0, 6.03, 21.09], [-3.53, 9.66, 22.09], [-1.85, 8.47, 22.56], [-5.24, 8.53, 22.52], [3.67, 5.67, 22.85], [0.03, 3.62, 23.01], [-0.06, 0.42, 24.71], [-3.33, 9.24, 25.2], [2.15, 4.4, 25.6], [-1.76, 12.65, 25.49], [3.55, 5.94, 25.86], [0.01, 9.52, 7.15], [1.71, 8.44, 7.68], [5.56, 8.47, 7.66], [-0.01, 13.14, 7.96], [3.62, 10.74, 8.57], [3.64, 7.34, 10.0], [0.0, 9.35, 10.2], [-1.68, 4.85, 10.64], [1.67, 12.2, 10.64], [-0.01, 13.35, 11.1], [3.63, 9.71, 12.05], [5.3, 8.53, 12.5], [1.97, 8.53, 12.5], [-3.64, 5.72, 13.05], [0.0, 11.03, 13.35], [0.0, 7.36, 14.82], [3.64, 9.39, 15.12], [1.97, 12.21, 15.67], [-1.97, 4.86, 15.67], [-3.64, 6.04, 16.12], [0.0, 9.71, 16.99], [1.66, 8.53, 17.44], [5.61, 8.53, 17.44], [-0.0, 13.06, 17.99], [-3.64, 3.68, 18.29], [3.64, 7.36, 19.75], [0.0, 9.39, 20.05], [-1.66, 4.86, 20.6], [1.66, 12.21, 20.6], [-0.0, 13.4, 21.04], [3.53, 9.67, 22.07], [5.24, 8.52, 22.46], [1.86, 8.49, 22.55], [-3.66, 5.71, 22.81], [-0.03, 11.08, 23.12], [0.11, 6.78, 24.78], [3.31, 9.39, 25.21], [1.74, 12.52, 25.36], [-2.03, 4.44, 25.29], [-3.57, 5.8, 25.83], [1.74, 2.88, 50.45], [-4.08, 7.29, 50.29], [-6.26, 8.02, 47.88], [-3.35, 9.49, 47.88], [1.74, 2.88, 47.95], [-4.08, 7.29, 45.53], [1.74, 2.88, 45.13], [-4.08, 7.29, 42.29], [1.74, 2.88, 41.89], [-3.35, 9.49, 39.54], [-6.26, 8.02, 39.54], [-4.08, 7.29, 39.54], [1.74, 2.88, 37.19], [-4.08, 7.29, 36.79], [1.74, 2.88, 33.95], [-4.08, 7.29, 33.55], [-6.28, 8.02, 31.18], [-3.4, 9.49, 31.28], [1.7, 2.89, 31.46], [-4.14, 7.39, 28.85], [-2.61, 4.46, 28.08], [-1.17, 8.76, 50.45], [0.28, 5.82, 50.29], [-1.9, 6.55, 47.88], [1.01, 8.02, 47.88], [-1.17, 8.75, 47.95], [0.29, 5.82, 45.53], [-1.17, 8.75, 45.13], [0.29, 5.82, 42.29], [-1.17, 8.76, 41.89], [1.01, 8.02, 39.54], [-1.9, 6.55, 39.54], [0.29, 5.82, 39.54], [-1.17, 8.76, 37.19], [0.29, 5.82, 36.79], [-1.17, 8.75, 33.95], [0.29, 5.82, 33.55], [-1.93, 6.52, 31.25], [1.04, 8.02, 31.25], [-1.16, 8.75, 31.19], [0.25, 5.87, 28.84], [1.74, 3.06, 28.22], [0.28, 13.16, 50.45], [1.74, 10.23, 50.29], [-0.44, 10.96, 47.88], [-4.81, 5.08, 47.88], [0.28, 13.16, 47.95], [1.74, 10.22, 45.53], [0.29, 13.16, 45.13], [1.74, 10.22, 42.29], [0.29, 13.16, 41.89], [-4.8, 5.08, 39.54], [-0.44, 10.96, 39.54], [1.74, 10.23, 39.54], [0.29, 13.16, 37.19], [1.74, 10.22, 36.79], [0.29, 13.16, 33.95], [1.74, 10.23, 33.55], [-0.4, 11.0, 31.26], [-4.81, 5.11, 31.16], [0.31, 13.17, 31.55], [1.77, 10.19, 28.78], [3.24, 7.15, 28.63], [-2.63, 4.35, 50.45], [-1.17, 1.41, 50.29], [3.92, 9.49, 47.88], [-0.44, 3.61, 47.88], [-2.62, 4.35, 47.95], [-1.17, 1.41, 45.53], [-2.62, 4.35, 45.13], [-1.17, 1.41, 42.29], [-2.62, 4.35, 41.89], [-0.44, 3.61, 39.54], [3.92, 9.49, 39.54], [-1.17, 1.41, 39.54], [-2.62, 4.35, 37.19], [-1.17, 1.41, 36.79], [-2.62, 4.35, 33.95], [-1.17, 1.41, 33.55], [3.94, 9.52, 31.16], [-0.46, 3.61, 31.19], [-2.63, 4.35, 31.46], [-1.15, 1.4, 28.62], [0.19, 12.91, 27.78], [3.19, 7.29, 50.45], [-2.63, 11.69, 50.29], [2.46, 5.08, 47.88], [5.37, 6.55, 47.88], [3.19, 7.29, 47.95], [-2.62, 11.69, 45.53], [3.19, 7.29, 45.13], [-2.62, 11.69, 42.29], [3.2, 7.29, 41.89], [5.38, 6.55, 39.54], [2.47, 5.08, 39.54], [-2.62, 11.69, 39.54], [3.19, 7.29, 37.19], [-2.62, 11.69, 36.79], [3.2, 7.29, 33.95], [-2.62, 11.69, 33.55], [2.46, 5.05, 31.26], [5.43, 6.54, 31.2], [3.22, 7.27, 31.11], [-2.61, 11.61, 28.99], [-1.18, 8.77, 28.81]], "relaxed_positions_A": [[0.01, 2.17, 7.15], [-5.56, 8.44, 7.68], [-1.71, 8.47, 7.66], [-0.01, 5.8, 7.96], [-3.65, 10.74, 8.57], [-3.63, 7.34, 10.0], [0.0, 2.01, 10.2], [-1.68, 12.19, 10.64], [1.67, 4.85, 10.64], [-0.01, 6.01, 11.1], [-3.64, 9.71, 12.05], [-1.97, 8.53, 12.5], [-5.3, 8.53, 12.5], [3.64, 5.72, 13.05], [0.0, 3.68, 13.35], [0.0, 0.01, 14.82], [-3.64, 9.39, 15.12], [1.97, 4.86, 15.67], [-1.97, 12.21, 15.67], [3.64, 6.04, 16.12], [0.0, 2.36, 16.99], [-5.61, 8.53, 17.44], [-1.66, 8.53, 17.44], [0.0, 5.72, 17.99], [3.64, 3.68, 18.29], [-3.64, 7.36, 19.75], [0.0, 2.04, 20.05], [-1.66, 12.21, 20.6], [1.66, 4.86, 20.6], [0.0, 6.05, 21.06], [-3.52, 9.63, 22.07], [-1.87, 8.44, 22.6], [-5.21, 8.47, 22.45], [3.64, 5.8, 22.85], [0.1, 3.61, 22.98], [-0.01, 0.45, 24.8], [-3.35, 9.6, 25.18], [2.08, 4.82, 25.41], [-1.78, 12.65, 25.42], [3.63, 6.12, 25.92], [0.01, 9.52, 7.15], [1.71, 8.44, 7.68], [5.56, 8.47, 7.66], [-0.01, 13.14, 7.96], [3.62, 10.74, 8.57], [3.64, 7.34, 10.0], [0.0, 9.35, 10.2], [-1.68, 4.85, 10.64], [1.67, 12.2, 10.64], [-0.01, 13.35, 11.1], [3.63, 9.71, 12.05], [5.3, 8.53, 12.5], [1.97, 8.53, 12.5], [-3.64, 5.72, 13.05], [0.0, 11.03, 13.35], [0.0, 7.36, 14.82], [3.64, 9.39, 15.12], [1.97, 12.21, 15.67], [-1.97, 4.86, 15.67], [-3.64, 6.04, 16.12], [0.0, 9.71, 16.99], [1.66, 8.53, 17.44], [5.61, 8.53, 17.44], [0.0, 13.06, 17.99], [-3.64, 3.68, 18.29], [3.64, 7.36, 19.75], [0.0, 9.39, 20.05], [-1.66, 4.86, 20.6], [1.66, 12.21, 20.6], [0.0, 13.41, 21.02], [3.6, 9.71, 21.96], [5.27, 8.49, 22.32], [1.92, 8.54, 22.42], [-3.65, 5.61, 23.11], [-0.07, 11.06, 23.07], [-0.43, 6.67, 25.26], [3.48, 9.35, 25.06], [1.61, 12.06, 25.33], [-1.21, 3.67, 25.67], [-4.53, 6.23, 26.37], [1.72, 2.79, 50.6], [-4.1, 7.2, 50.43], [-6.29, 7.93, 48.03], [-3.37, 9.4, 48.02], [1.72, 2.79, 48.1], [-4.1, 7.2, 45.68], [1.72, 2.79, 45.27], [-4.1, 7.2, 42.43], [1.72, 2.79, 42.03], [-3.37, 9.4, 39.68], [-6.28, 7.93, 39.69], [-4.1, 7.2, 39.69], [1.72, 2.79, 37.34], [-4.1, 7.2, 36.94], [1.72, 2.79, 34.1], [-4.1, 7.2, 33.7], [-6.28, 7.97, 31.27], [-3.41, 9.45, 31.52], [1.67, 2.79, 31.75], [-4.11, 8.5, 28.5], [-2.75, 4.41, 27.74], [-1.19, 8.67, 50.6], [0.26, 5.73, 50.43], [-1.92, 6.46, 48.03], [0.99, 7.93, 48.02], [-1.19, 8.67, 48.1], [0.26, 5.73, 45.68], [-1.19, 8.67, 45.27], [0.26, 5.73, 42.43], [-1.19, 8.67, 42.03], [0.99, 7.93, 39.68], [-1.92, 6.46, 39.69], [0.26, 5.73, 39.69], [-1.19, 8.67, 37.34], [0.26, 5.73, 36.94], [-1.19, 8.67, 34.1], [0.27, 5.73, 33.7], [-1.93, 6.44, 31.43], [1.03, 7.93, 31.44], [-1.17, 8.69, 31.33], [0.07, 5.84, 29.02], [0.83, 3.28, 27.49], [0.26, 13.08, 50.6], [1.72, 10.14, 50.43], [-0.47, 10.87, 48.03], [-4.83, 5.0, 48.02], [0.26, 13.08, 48.1], [1.72, 10.14, 45.68], [0.26, 13.08, 45.27], [1.72, 10.14, 42.43], [0.27, 13.08, 42.03], [-4.83, 4.99, 39.68], [-0.46, 10.87, 39.69], [1.72, 10.14, 39.69], [0.26, 13.08, 37.34], [1.72, 10.14, 36.94], [0.26, 13.08, 34.1], [1.72, 10.14, 33.7], [-0.44, 10.93, 31.4], [-4.84, 4.96, 31.42], [0.31, 13.09, 31.68], [1.82, 10.2, 28.94], [3.12, 7.09, 28.75], [-2.65, 4.26, 50.6], [-1.19, 1.32, 50.43], [3.9, 9.4, 48.03], [-0.47, 3.53, 48.02], [-2.65, 4.26, 48.1], [-1.19, 1.32, 45.68], [-2.65, 4.26, 45.27], [-1.19, 1.32, 42.43], [-2.64, 4.26, 42.03], [-0.46, 3.52, 39.68], [3.9, 9.4, 39.69], [-1.19, 1.32, 39.69], [-2.65, 4.26, 37.34], [-1.19, 1.32, 36.94], [-2.64, 4.26, 34.1], [-1.19, 1.32, 33.7], [3.96, 9.41, 31.27], [-0.48, 3.5, 31.33], [-2.66, 4.28, 31.64], [-1.18, 1.06, 28.83], [0.11, 12.65, 27.58], [3.17, 7.2, 50.6], [-2.65, 11.61, 50.43], [2.44, 4.99, 48.03], [5.35, 6.46, 48.02], [3.17, 7.2, 48.1], [-2.65, 11.61, 45.68], [3.17, 7.2, 45.27], [-2.64, 11.61, 42.43], [3.17, 7.2, 42.03], [5.36, 6.46, 39.68], [2.44, 5.0, 39.69], [-2.65, 11.61, 39.69], [3.17, 7.2, 37.34], [-2.65, 11.61, 36.94], [3.17, 7.2, 34.1], [-2.64, 11.61, 33.7], [2.39, 4.93, 31.34], [5.4, 6.44, 31.35], [3.17, 7.15, 31.17], [-2.78, 11.39, 28.96], [-1.01, 8.75, 28.96]], "largest_force_eV_per_A": 0.063}, "notes_on_the_results": {"warnings": ["The joined cell has rearranged, moving an atom of S in K₂S₃ by 1.4 Å and an atom of Ca in Ca₄Bi₂O by 1.5 Å, and another search could end elsewhere.", "The crystals have begun to react or mix, and the values include that. These atoms have lost at least half of their shortest bonds to their own crystal, and are bonded to the other: 2 S of K₂S₃ (from S to Ca) and 3 Ca of Ca₄Bi₂O (from O to S)."]}, "run_times": ["structure search with the learned potential PET-MAD and D3 (185 atoms): 441 s on 16 vCPUs (AMD EPYC).", "r²SCAN+rVV10 potentials and edges of a bulk crystal in our DFT code, 2 runs (7 to 10 atoms): 6 to 9 s each on 16 vCPUs (AMD EPYC, Intel Xeon).", "HSE06 band edges of a bulk crystal in our DFT code, 2 runs (7 to 10 atoms): 7 to 12 s each on 16 vCPUs (AMD EPYC).", "r²SCAN+rVV10 relaxation of a slab in our DFT code, 5 runs (80 to 185 atoms): 50 to 2,064 s each on 16 vCPUs (AMD EPYC, Intel Xeon).", "r²SCAN+rVV10 single point of a slab in our DFT code, 5 runs (80 to 185 atoms): 31 to 242 s each on 16 vCPUs (AMD EPYC, Intel Xeon)."]}